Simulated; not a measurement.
{"reaction": "Ru(CH2CHCHCH2)(CO)2 + HCl → RuH(CH2CHCHCH2)Cl(CO)2", "what": "Oxidative addition in the gas: the metal inserts into the Cl–H bond of HCl.", "abbreviations": {"CH2CHCHCH2": "butadiene"}, "about": "One reaction of two uncharged molecules in the gas. The first is a precursor for atomic layer or chemical vapour deposition, a fragment of one or the product of its earlier exchanges, and the other a co-reactant, etchant, by-product or radical that it may meet. Such reactions run where doses overlap, and are only analogues of those on a surface. The reaction was listed by rule, so the same pair may react faster in another way, and its molecules may never have been made. Each is taken as a monomer, though some, such as BH3 and many of Al's, dimerise. Formulas show which atoms are joined, and no multiple bonds.", "method": {"program": "PySCF 2.15.1, in Gaussian basis sets with density fitting. Elements beyond Kr have scalar-relativistic core potentials, and lighter ones no relativity.", "search": "The learned potential OrbMol-v2 searched each molecule's shapes, conformers and spins. It sought the path from random guesses with the bonds half made, and by drawing the free molecules together, and followed each saddle down on both sides. Isomers of one complex are taken to interconvert freely.", "structures": "The lowest few forms of each molecule and the lowest path's saddles were relaxed in ωB97X-D3(BJ), in def2-TZVP with def2-SVP on C and H. So were that path's intermediates, and the reactants' complex and the deepest one where the potential binds them by over 34 kJ/mol, in one whole spin. That functional also gave the harmonic vibrations (by finite differences), the dipoles, the Mayer bond orders and the Hirshfeld charges, whose free atoms are spherical, spin-restricted Hartree–Fock ones.", "energies": "Single points on those structures in def2-TZVPD, with no counterpoise correction. ωB97M-V is the main method, and each molecule has the spin that is lowest in it. Open shells are unrestricted, and so is a singlet saddle, pair's complex or molecule with a partly filled d shell, where ωB97X-D3(BJ) finds that lower. Those states were tested for stability only in that functional, from which the others start. The d⁰ molecules of Cr, Ru and Os were tested too, unless a doubt says otherwise, but are taken as open shells only where all four functionals prefer that by 8 kJ/mol or more, since exact exchange favours it. Other singlet molecules are restricted and untested. r²SCAN has no exact exchange, and usually puts barriers too low. Spin–orbit coupling is left out, but for the levels of free O, OH and halogen atoms, which are from separate first-order PBE0 runs in our DFT code.", "CCSD(T)": "On restricted Hartree–Fock orbitals with a frozen core, in def2-TZVPP, plus MP2's change on going to def2-QZVPP. It isn't extrapolated to a complete basis. Transition metals' outer s and p shells, and the d shells of Ga to Br and In to I, are correlated in these valence bases with no counterpoise correction, which overbinds their saddles and complexes (by up to 26 kJ/mol, or 39%, in a few tests in MP2).", "thermal_terms": "Ideal gases at 1 bar, of rigid rotors with unscaled harmonic vibrations, each in one conformer. The entropy of modes under about 100 cm⁻¹ is damped by Grimme's formula. All the methods share these terms.", "rates": "Transition-state theory from the free reactants over each saddle, with Eckart's tunnelling. That is in series with their meeting, as hard spheres 5 Å across, and with the products' parting, by detailed balance with such a meeting (or for a single product, with its falling apart at kT/h). They're forward rates, in the limit of high pressure, with any complex in a steady state. An error of 10 kJ/mol changes one eightfold at 300 °C. The shared entropies' error can be tenfold too, and isn't in the spread."}, "known_errors": ["Against measurements on small molecules, ωB97M-V missed three of our five marks. Its reaction enthalpies are off by 7 kJ/mol on average (8%) in 27 cases with no transition metal, which passed, and by 20 (24%) in 14 with one, which missed. Its 16 rates of abstraction are off threefold on average, which passed. Its 12 other rates are off twentyfold, and their changes between like cases by 106%, which missed. The worst are its only two of transition metals: Ti(NMe2)4 with NH3 is ten million times too slow, for no known reason, and Fe(CO)4 with H2, which changes spin, 20,000 times too fast. Its 20 activation energies are off by 7 kJ/mol (42%), which missed. In that order CCSD(T), which lacks that Ti case, is off by 6%, 16%, elevenfold, eightfold and 21%. Four more cases have no calculated rate. Nearly all the rates are of silanes and germanes, and none is of Mo, W, Ru, Rh or Ir, nor of an exchange between centres, a silylation, an addition to an oxo or a transfer of O.", "In 47 random cases with a rate, most of them small, a separate search from other random starts gave one over ten times higher in 1 (2%), by 300,000 times, and over ten times lower in 2.", "DFT refines only the potential's lowest saddle for a stage, unless that fails. "], "molecules": {"Ru(CH2CHCHCH2)(CO)2": {"spin": "singlet", "charges_e": ["Ru +0.31"], "dipole_D": 2.43, "symmetry_number": 1}, "HCl": {"spin": "singlet", "reacting_bonds": ["Cl–H 1.28 Å, order 0.99"], "charges_e": ["Cl -0.13"], "dipole_D": 1.26, "symmetry_number": 1}, "RuH(CH2CHCHCH2)Cl(CO)2": {"spin": "singlet", "reacting_bonds": ["Ru–Cl 2.46 Å, order 0.81", "Ru–H 1.59 Å, order 0.79"], "charges_e": ["Ru +0.31"], "dipole_D": 5.59, "symmetry_number": 1}}, "the_parted_bond_in_the_product": "Cl–H 4.00 Å, order 0.03", "reaction_enthalpy_at_298_K_kJ_mol": {"ωB97M-V": -105.4, "PW6B95-D3(BJ)": -92.3, "PBE0-D3(BJ)": -91.8, "r²SCAN-D4": -97.9, "CCSD(T)": -98.1, "range": "13.6 kJ/mol, 14% of their mean size", "signs": "agree"}, "of_which_zero_point_kJ_mol": 9.8, "reaction_entropy_at_298_K_J_mol_K": -151.1, "ωB97M-V_reaction_free_energy_at_1_bar_kJ_mol": {"100 °C": -48.8, "200 °C": -33.4, "300 °C": -18.1, "400 °C": -2.8}, "paths": [{"whole_spin": "singlet", "tries": 176, "path": "The lowest found. A lower one may exist.", "stages": [{"saddle_between": "the reactants' complex and the product, by descents on the potential, whose saddle is like this one", "imaginary_mode_cm-1": "723i", "enthalpy_over_the_free_reactants_at_298_K_kJ_mol": {"ωB97M-V": -23.9, "PW6B95-D3(BJ)": -16.2, "PBE0-D3(BJ)": -24.2, "r²SCAN-D4": -29.4, "CCSD(T)": -25.8, "range": "13.2 kJ/mol, 55% of their mean size", "signs": "agree"}, "of_which_zero_point_kJ_mol": 1.5, "entropy_at_298_K_J_mol_K": -147.9, "parting": ["Cl–H 1.63 Å, order 0.38"], "forming": ["Ru–Cl 2.49 Å, order 0.60", "Ru–H 1.66 Å, order 0.50"], "charge_on_the_first_reactants_atoms_e": 0.18, "structure_Å": "Ru 0.00 0.00 0.00; C 0.00 -1.59 -1.43; H -1.02 -1.97 -1.58; H 0.56 -1.48 -2.36; C 0.74 -1.99 -0.26; H 1.81 -2.21 -0.28; C 0.04 -1.93 0.99; H 0.60 -2.05 1.92; C -1.31 -1.49 0.98; H -1.76 -1.24 1.95; H -2.00 -1.85 0.23; C -1.55 1.01 -0.70; O -2.45 1.58 -1.09; C 1.32 0.97 -0.97; O 2.12 1.50 -1.59; Cl 0.17 1.36 2.07; H 1.09 0.33 1.20"}], "lowest_complexes_found": [{"what": "the reactants' complex", "enthalpy_over_the_free_reactants_at_298_K_kJ_mol": {"ωB97M-V": -42.7, "PW6B95-D3(BJ)": -35.3, "PBE0-D3(BJ)": -40.1, "r²SCAN-D4": -40.5, "range": "7.4 kJ/mol, 19% of their mean size", "signs": "agree"}, "entropy_at_298_K_J_mol_K": -130.7, "parting": ["Cl–H 1.28 Å, order 0.95"], "forming": ["Ru–Cl 2.56 Å, order 0.34", "Ru–H 3.09 Å, order 0.00"], "charge_on_the_first_reactants_atoms_e": -0.17}]}], "rates": {"°C": [100, 200, 300, 400], "log10_rate_constant_cm3_per_molecule_and_s": {"ωB97M-V": [-10.8, -11.4, -11.7, -11.9], "PW6B95-D3(BJ)": [-11.9, -12.2, -12.4, -12.5], "PBE0-D3(BJ)": [-10.8, -11.4, -11.7, -11.9], "r²SCAN-D4": [-10.1, -10.8, -11.2, -11.5], "CCSD(T)": [-10.6, -11.2, -11.6, -11.8], "range": [1.8, 1.4, 1.2, 1.0]}, "ωB97M-V_log10_chance_per_collision": [-1.4, -2.0, -2.4, -2.7], "ωB97M-V_limited_at_300_°C_by": "a saddle", "ωB97M-V_tunnelling_factor_at_the_highest_saddle": [1.0, 1.0, 1.0, 1.0]}, "doubts": ["A single product has to lose its energy in collisions, so at a reactor's low pressure the rate can be far lower, or the product may fall apart in another way.", "Some of these results are doubtful; see the notes after them."], "notes_on_the_results": {"doubts": ["In ωB97X-D3(BJ) RuH(CH2CHCHCH2)Cl(CO)2 has a singlet form at least 25 kJ/mol lower, in which a new C–H bond has formed, so it may not last.", "On the potential the singlet saddle's descent towards the products stops in a strained form, about 25 kJ/mol over them. The way between the two wasn't sought, so the barrier may be higher.", "Its highest saddle lies below the free reactants in electronic energy, where transition-state theory overstates the rate. No barrier was sought on the way into the complex before it.", "The product's values are for its lowest isomer, whose new ligands are 162° apart. The path may end in a higher isomer that has them side by side, and no way between the two was sought."]}, "run_times": ["search over shapes, conformers and spins, with the learned potential OrbMol-v2, 3 runs (2 to 17 atoms): 10 to 93 s each on 4 vCPUs (AMD EPYC).", "ωB97X-D3(BJ) relaxations and vibrations, and single points in four functionals, in PySCF, 2 runs (15 to 17 atoms): 1,144 to 2,506 s each on 8 vCPUs (AMD EPYC, Intel Xeon).", "ωB97X-D3(BJ) relaxations and vibrations, and single points in four functionals, in PySCF (2 atoms): 8 s on 4 vCPUs (AMD EPYC).", "search for a reaction's path, with the learned potential OrbMol-v2, 2 runs (17 atoms): 454 to 487 s each on 16 vCPUs (AMD EPYC).", "ωB97X-D3(BJ) saddle search and vibrations, and single points in four functionals, in PySCF (17 atoms): 1,437 s on 8 vCPUs (AMD EPYC).", "ωB97X-D3(BJ) relaxation of a complex, its vibrations, and single points in four functionals, in PySCF (17 atoms): 2,076 s on 8 vCPUs (AMD EPYC).", "CCSD(T) in a triple-zeta basis, and MP2 in that and a quadruple-zeta one, in PySCF, 3 runs (15 to 17 atoms): 4,381 to 9,359 s each on 32 vCPUs (AMD EPYC).", "CCSD(T) in a triple-zeta basis, and MP2 in that and a quadruple-zeta one, in PySCF (2 atoms): 4 s on 4 vCPUs (AMD EPYC)."]}